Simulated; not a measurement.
{"material": "Cmc2₁ MoP₂(010) on Fm-3m Rb₂Se(111)", "family": "metals on semiconductors and insulators", "design": {"substrate": "Rb2Se", "film": "MoP2", "fit": 1}, "method": "One abrupt interface between two stoichiometric slabs in vacuum, at 0 K, with the film strained to the substrate. Indices are on the axes of each space group's standard setting. Each crystal was relaxed beforehand in r²SCAN+rVV10 in VASP. The learned potential PET-MAD ranked its faces and endings, and with D3 chose the arrangement, and but for magnetic metals and some other magnets set the film's thinning and inner displacements and each slab's far face, which DFT holds as they are. r²SCAN+rVV10 in our DFT code (PAW, 480 eV, dipole correction) relaxed up to 6 Å on each side of the interface, and the same atoms of each slab alone, for up to three pairs of endings. The values are those of the pair with the highest work of separation less the cost of its two cuts, which is the potential's less what the bare slabs gain in DFT. Band edges are those of the unstrained bulk crystals in HSE06, plus any spin–orbit shift from r²SCAN in VASP, lined up by the atoms' potentials in each slab's middle, and followed to the interface along any field there.", "check_against_measurements": {"summary": "The barriers were compared with published measurements on 249 pairs, whatever face was measured and with a pair's two barriers related by its measured gap, and were 0.45 eV off for electrons and 0.53 for holes (root mean square), with the largest misses on wide gaps. Their differences between two substrates under one metal beat predicting none, though for electrons only narrowly without the gaps of over 5 eV, but those between two metals on one substrate didn't: they were 0.44 eV off against 0.38, though 70% of those measured at 0.2 eV or more had the right sign. The works were compared with those of 62 pairs, mostly from liquid drops on ceramics or glass and then raised by 28% (the median by which the solid metals' calculated surface energies exceed their liquids' measured surface tensions), and were 0.76 J/m² too high on average, most of all on nitrides, SiC and diamond, and their differences were worse than predicting none (1.04 against 0.54 J/m²). The dipole is unchecked. Where two metals' barriers were calculated to differ by 0.65 eV or more, the measured difference was typically a third of that, so a ranking of metals is the calculation's, and may not hold in real contacts. The 25 electron barriers that were calculated at 0.6 eV or less, with 1.5 eV or more for holes, were 0.5 eV too low on average. About a fifth of the library was added after this comparison: most of its magnets, ordered alloys and semimetals, every crystal of over 24 atoms, and those with Pr, Nd or a noble gas. Eleven electron barriers with those metals, seven of them Cr's, were then 0.77 eV off, or 0.43 without Cr on BN, which was 2.2 eV too low. Three more were stopped unfinished.", "properties": {"electron barrier": {"bar": "missed, with an error in a change of substrate of 0.63 eV, against a bar of 0.40 and 1.31 for predicting no change", "least_change_taken_as_resolved": "0.65 eV"}, "hole barrier": {"bar": "missed, with an error in a change of substrate of 0.80 eV, against a bar of 0.40 and 1.71 for predicting no change", "least_change_taken_as_resolved": "0.8 eV"}}, "failed": {"a barrier's change between two metals on one substrate": "an error of 0.44 eV, against a bar of 0.40 and 0.38 for predicting no change", "work of separation": "an error in a change of 1.04 J/m², against a bar of 0.45 and 0.54 for predicting no change"}}, "known_limit": "Against measurements of liquid metals on crystals with a gap, this method's works of separation did worse than predicting no change. They are those of ideal, clean faces, and can be many times the measured ones, above all on diamond, SiC and nitrides. Our DFT code often warns that a k-mesh, which is shifted off Γ, lacks the crystal's symmetry. For 107 bulk crystals with that warning, the HSE06 gaps were within 0.1 eV of VASP's. Its effect on the slabs is untested.", "warnings": ["Nothing tests how far the two crystals would react in time, or whether this interface could be grown. Other faces, endings or oxygen contents can give very different values."], "substrate": {"formula": "Rb2Se", "space_group": "Fm-3m", "lattice_lengths_A": [7.993, 7.993, 7.993], "face": "(111)", "cells_in_the_ending": 1, "outer_planes_before_relaxing": "Rb, Se at 1.2 Å, Rb at 2.3 Å", "on_the_relaxed_bare_face": "each element's outermost atom lies at a depth of 0.0 Å for Rb and 1.2 Å for Se", "hse06_gap_eV": 2.63, "r2scan_rvv10_gap_without_spin_orbit_coupling_eV": 2.12, "spin_orbit_coupling_included": true, "bare_ionisation_energy_eV": 3.39, "bare_electron_affinity_eV": 0.76}, "film": {"formula": "MoP2", "space_group": "Cmc2_1", "lattice_lengths_A": [3.156, 11.183, 4.99], "face": "(010)", "cells_in_the_ending": 1, "outer_planes_before_relaxing": "P, MoP at 1.3 Å", "on_the_relaxed_bare_face": "each element's outermost atom lies at a depth of 0.0 Å for P and 1.3 Å for Mo", "note": "The lattice lengths are the unstrained crystal's, and the bare levels the strained film's.", "bare_work_function_eV": 5.0}, "fit": "7 cells of MoP₂(010) on 4 of Rb₂Se(111), with [10-1] along [10-1], in 110.6 Å² and 174 atoms; the film is strained by +4.9% and −4.3% in the plane and +0.1% along its normal", "values": {"electron_barrier_eV": 2.23, "hole_barrier_eV": 0.4, "work_of_separation_J_per_m2": 0.36, "shortest_distance_across_A": 3.35, "interface_dipole_eV": 2.01}, "standard_errors": {}, "definitions": {"electron_barrier_eV": "The substrate's conduction edge less the Fermi level.", "hole_barrier_eV": "The Fermi level less the substrate's valence edge.", "work_of_separation_J_per_m2": "The energy to part the interface into two relaxed slabs, with the film still strained.", "shortest_distance_across_A": "The shortest distance between an atom of the substrate and one of the film.", "interface_dipole_eV": "How far joining raises the film's levels against the substrate's, from where a common vacuum level puts them."}, "search": ["the learned potential PET-MAD, with D3's dispersion, relaxed 32 placings, and has a work of separation of 0.57 J/m² for this one", "Rb₂Se ends, before relaxing and in one cell of its face, in Rb, Se at 1.2 Å, Rb at 2.3 Å", "MoP₂ ends, before relaxing and in one cell of its face, in P, MoP at 1.3 Å"], "other_endings": [], "bonding": "shortest distance across 3.35 Å (P–Rb, the film's atom first); contacts within 1.17 times their covalent radii and 0.7 Å of both atoms' shortest: P–Rb 9.0 per nm² at 3.35–3.82 Å, Mo–Rb 3.6 per nm² at 3.79–4.05 Å", "structure": {"cell_A": [[5.652, 0.0, 0.0], [0.0, 19.578, 0.0], [0.0, 0.0, 48.0]], "symbols": "Rb Se Rb Rb Se Rb Rb Se Rb Rb Se Rb Rb Se Rb Rb Se Rb Rb Se Rb Rb Se Rb Rb Se Rb Rb Se Rb Rb Se Rb Rb Se Rb Rb Se Rb Rb Se Rb Rb Se Rb Rb Se Rb P Mo P P Mo P P Mo P P Mo P P Mo P P Mo P P Mo P P Mo P P Mo P P Mo P P Mo P P Mo P P Mo P P Mo P P Mo P P Mo P P Mo P P Mo P P Mo P P Mo P P Mo P P Mo P P Mo P P Mo P P Mo P P Mo P P Mo P P Mo P P Mo P P Mo P P Mo P P Mo P P Mo P P Mo P P Mo P P Mo P P Mo P P Mo P P Mo P P Mo P P Mo P P Mo P", "substrate_atoms": 48, "positions_from_the_learned_potential_A": [[5.65, 3.27, 6.91], [5.65, 0.01, 8.09], [2.83, 1.64, 9.29], [0.0, 0.0, 11.59], [2.83, 1.63, 12.74], [0.0, 3.26, 13.9], [2.83, 1.63, 16.2], [0.0, 3.26, 17.36], [0.0, 0.0, 18.51], [5.65, 3.28, 20.92], [5.64, 0.01, 21.84], [2.74, 1.64, 23.09], [2.82, 8.16, 6.91], [2.82, 4.9, 8.09], [0.0, 6.53, 9.29], [2.83, 4.89, 11.59], [0.0, 6.53, 12.74], [2.83, 8.16, 13.9], [0.0, 6.53, 16.2], [2.83, 8.16, 17.36], [2.83, 4.89, 18.51], [2.87, 8.14, 20.96], [2.83, 4.88, 21.86], [5.59, 6.47, 23.16], [5.65, 13.06, 6.91], [5.65, 9.8, 8.09], [2.83, 11.43, 9.29], [0.0, 9.79, 11.59], [2.83, 11.42, 12.74], [0.0, 13.05, 13.9], [2.83, 11.42, 16.2], [0.0, 13.05, 17.36], [0.0, 9.79, 18.51], [0.04, 13.02, 21.0], [0.07, 9.74, 21.88], [2.88, 11.42, 23.16], [2.82, 17.95, 6.91], [2.82, 14.69, 8.09], [0.0, 16.32, 9.29], [2.83, 14.68, 11.59], [0.0, 16.32, 12.74], [2.83, 17.95, 13.9], [0.0, 16.32, 16.2], [2.83, 17.95, 17.36], [2.83, 14.68, 18.51], [2.83, 17.94, 20.94], [2.87, 14.67, 21.9], [0.04, 16.42, 23.11], [2.06, 10.43, 41.09], [2.39, 8.34, 39.71], [0.76, 11.47, 39.67], [2.75, 10.06, 37.99], [0.38, 9.72, 37.77], [5.62, 11.89, 36.54], [1.16, 9.1, 35.47], [3.2, 9.72, 34.25], [5.57, 10.07, 33.99], [3.55, 11.47, 32.44], [1.18, 11.12, 32.17], [4.79, 10.49, 30.96], [1.98, 10.49, 29.89], [2.39, 8.33, 28.66], [0.73, 11.46, 28.44], [2.77, 10.07, 26.76], [1.98, 12.53, 26.72], [0.05, 11.83, 25.32], [3.68, 13.23, 41.09], [4.0, 11.14, 39.71], [2.37, 14.27, 39.67], [4.37, 12.86, 37.99], [1.99, 12.52, 37.77], [1.58, 14.68, 36.54], [2.77, 11.89, 35.47], [4.82, 12.52, 34.25], [1.54, 12.87, 33.99], [5.17, 14.27, 32.44], [2.8, 13.92, 32.17], [0.75, 13.29, 30.96], [3.6, 13.28, 29.89], [4.01, 11.12, 28.66], [2.35, 14.26, 28.44], [4.39, 12.87, 26.76], [3.6, 15.34, 26.72], [1.7, 14.59, 25.34], [5.29, 16.03, 41.09], [5.62, 13.94, 39.71], [3.99, 17.07, 39.67], [0.33, 15.66, 37.99], [3.61, 15.32, 37.77], [3.19, 17.48, 36.54], [4.39, 14.69, 35.47], [0.78, 15.32, 34.25], [3.15, 15.67, 33.99], [1.13, 17.07, 32.44], [4.41, 16.72, 32.17], [2.37, 16.09, 30.96], [5.21, 16.08, 29.89], [5.62, 13.92, 28.66], [3.96, 17.06, 28.45], [0.36, 15.66, 26.76], [5.21, 18.12, 26.72], [3.26, 17.42, 25.32], [2.87, 2.04, 41.09], [3.19, 19.53, 39.71], [1.56, 3.08, 39.67], [3.56, 1.67, 37.99], [1.18, 1.33, 37.77], [0.77, 3.5, 36.54], [1.96, 0.71, 35.47], [4.01, 1.33, 34.25], [0.73, 1.68, 33.99], [4.36, 3.08, 32.44], [1.99, 2.73, 32.17], [5.6, 2.1, 30.96], [2.79, 2.1, 29.89], [3.2, 19.51, 28.66], [1.54, 3.08, 28.45], [3.59, 1.67, 26.76], [2.78, 4.14, 26.72], [0.84, 3.44, 25.33], [1.26, 18.82, 41.09], [1.58, 16.73, 39.71], [5.6, 0.28, 39.67], [1.95, 18.45, 37.99], [5.22, 18.11, 37.77], [4.81, 0.7, 36.54], [0.35, 17.49, 35.47], [2.39, 18.11, 34.25], [4.77, 18.46, 33.99], [2.75, 0.28, 32.44], [0.38, 19.52, 32.17], [3.98, 18.88, 30.96], [1.17, 18.88, 29.89], [1.59, 16.72, 28.66], [5.58, 0.27, 28.44], [1.96, 18.47, 26.75], [1.18, 1.36, 26.72], [4.95, 0.61, 25.34], [4.49, 4.84, 41.09], [4.81, 2.75, 39.71], [3.18, 5.88, 39.67], [5.18, 4.47, 37.99], [2.8, 4.13, 37.77], [2.39, 6.29, 36.54], [3.58, 3.5, 35.47], [5.62, 4.13, 34.25], [2.34, 4.48, 33.99], [0.32, 5.88, 32.44], [3.61, 5.53, 32.17], [1.56, 4.9, 30.96], [4.4, 4.89, 29.89], [4.82, 2.73, 28.66], [3.16, 5.87, 28.44], [5.19, 4.48, 26.76], [4.41, 6.95, 26.72], [2.5, 6.22, 25.33], [0.45, 7.64, 41.09], [0.77, 5.54, 39.71], [4.79, 8.67, 39.67], [1.14, 7.26, 37.99], [4.41, 6.93, 37.77], [4.0, 9.09, 36.54], [5.19, 6.3, 35.47], [1.59, 6.93, 34.25], [3.96, 7.28, 33.99], [1.94, 8.67, 32.44], [5.22, 8.33, 32.17], [3.17, 7.7, 30.96], [0.37, 7.69, 29.89], [0.78, 5.53, 28.66], [4.77, 8.67, 28.44], [1.16, 7.27, 26.76], [0.36, 9.74, 26.71], [4.09, 9.01, 25.33]], "relaxed_positions_A": [[5.65, 3.27, 6.91], [5.65, 0.01, 8.09], [2.83, 1.64, 9.29], [0.0, 0.0, 11.59], [2.83, 1.63, 12.74], [0.0, 3.26, 13.9], [2.83, 1.63, 16.2], [0.0, 3.26, 17.36], [0.0, 0.0, 18.51], [5.63, 3.28, 20.84], [5.59, 0.03, 21.88], [2.71, 1.63, 23.04], [2.82, 8.16, 6.91], [2.82, 4.9, 8.09], [0.0, 6.53, 9.29], [2.83, 4.89, 11.59], [0.0, 6.53, 12.74], [2.83, 8.16, 13.9], [0.0, 6.53, 16.2], [2.83, 8.16, 17.36], [2.83, 4.89, 18.51], [2.87, 8.14, 20.89], [2.81, 4.87, 21.91], [5.58, 6.46, 23.13], [5.65, 13.06, 6.91], [5.65, 9.8, 8.09], [2.83, 11.43, 9.29], [0.0, 9.79, 11.59], [2.83, 11.42, 12.74], [0.0, 13.05, 13.9], [2.83, 11.42, 16.2], [0.0, 13.05, 17.36], [0.0, 9.79, 18.51], [0.05, 13.03, 20.9], [0.09, 9.75, 21.95], [2.9, 11.44, 23.14], [2.82, 17.95, 6.91], [2.82, 14.69, 8.09], [0.0, 16.32, 9.29], [2.83, 14.68, 11.59], [0.0, 16.32, 12.74], [2.83, 17.95, 13.9], [0.0, 16.32, 16.2], [2.83, 17.95, 17.36], [2.83, 14.68, 18.51], [2.8, 17.94, 20.85], [2.89, 14.69, 21.93], [0.04, 16.41, 23.05], [2.07, 10.44, 41.1], [2.39, 8.35, 39.73], [0.76, 11.48, 39.69], [2.76, 10.07, 38.01], [0.38, 9.73, 37.78], [5.62, 11.89, 36.55], [1.16, 9.1, 35.48], [3.21, 9.73, 34.27], [5.58, 10.08, 34.0], [3.56, 11.48, 32.45], [1.19, 11.13, 32.19], [4.79, 10.5, 30.97], [1.99, 10.49, 29.9], [2.41, 8.33, 28.66], [0.75, 11.44, 28.45], [2.77, 10.07, 26.8], [1.98, 12.53, 26.69], [0.02, 11.84, 25.33], [3.68, 13.24, 41.1], [4.01, 11.15, 39.73], [2.38, 14.28, 39.69], [4.37, 12.87, 38.01], [2.0, 12.53, 37.78], [1.58, 14.69, 36.55], [2.78, 11.9, 35.48], [4.82, 12.53, 34.27], [1.54, 12.88, 34.0], [5.17, 14.28, 32.45], [2.8, 13.93, 32.19], [0.76, 13.3, 30.97], [3.6, 13.29, 29.91], [4.02, 11.12, 28.66], [2.37, 14.24, 28.45], [4.39, 12.85, 26.81], [3.59, 15.33, 26.67], [1.66, 14.59, 25.34], [5.3, 16.03, 41.1], [5.62, 13.94, 39.73], [3.99, 17.07, 39.69], [0.34, 15.66, 38.01], [3.61, 15.33, 37.78], [3.2, 17.49, 36.55], [4.39, 14.7, 35.48], [0.78, 15.33, 34.27], [3.16, 15.68, 34.0], [1.14, 17.07, 32.45], [4.42, 16.73, 32.19], [2.37, 16.1, 30.97], [5.22, 16.08, 29.9], [5.64, 13.92, 28.66], [3.98, 17.04, 28.45], [0.36, 15.65, 26.8], [5.21, 18.13, 26.68], [3.23, 17.43, 25.34], [2.88, 2.05, 41.1], [3.2, 19.54, 39.73], [1.57, 3.09, 39.69], [3.57, 1.68, 38.01], [1.19, 1.34, 37.78], [0.78, 3.5, 36.55], [1.97, 0.71, 35.48], [4.01, 1.34, 34.27], [0.73, 1.69, 34.0], [4.37, 3.09, 32.45], [2.0, 2.74, 32.19], [5.6, 2.11, 30.97], [2.79, 2.1, 29.9], [3.22, 19.51, 28.65], [1.56, 3.07, 28.45], [3.59, 1.67, 26.8], [2.78, 4.15, 26.67], [0.81, 3.45, 25.34], [1.26, 18.83, 41.1], [1.58, 16.74, 39.73], [5.61, 0.29, 39.69], [1.95, 18.46, 38.01], [5.22, 18.12, 37.78], [4.81, 0.71, 36.55], [0.35, 17.5, 35.48], [2.4, 18.12, 34.27], [4.77, 18.47, 34.0], [2.75, 0.29, 32.45], [0.38, 19.52, 32.19], [3.99, 18.89, 30.97], [1.18, 18.88, 29.91], [1.6, 16.72, 28.65], [5.6, 0.26, 28.45], [1.97, 18.46, 26.81], [1.18, 1.35, 26.69], [4.92, 0.62, 25.34], [4.49, 4.85, 41.1], [4.81, 2.76, 39.73], [3.18, 5.89, 39.69], [5.18, 4.48, 38.01], [2.8, 4.14, 37.78], [2.39, 6.3, 36.55], [3.58, 3.51, 35.48], [5.63, 4.14, 34.27], [2.35, 4.49, 34.0], [0.33, 5.89, 32.45], [3.61, 5.54, 32.19], [1.56, 4.91, 30.97], [4.41, 4.89, 29.91], [4.83, 2.73, 28.65], [3.17, 5.85, 28.45], [5.19, 4.48, 26.81], [4.41, 6.95, 26.7], [2.48, 6.23, 25.34], [0.45, 7.64, 41.1], [0.78, 5.55, 39.73], [4.8, 8.68, 39.69], [1.14, 7.27, 38.01], [4.42, 6.94, 37.78], [4.01, 9.1, 36.55], [5.2, 6.31, 35.48], [1.59, 6.94, 34.27], [3.96, 7.28, 34.0], [1.94, 8.68, 32.45], [5.22, 8.34, 32.19], [3.18, 7.71, 30.97], [0.37, 7.7, 29.9], [0.8, 5.53, 28.65], [4.79, 8.66, 28.45], [1.16, 7.27, 26.8], [0.36, 9.75, 26.66], [4.05, 9.01, 25.34]], "largest_force_eV_per_A": 0.043}, "run_times": ["structure search with the learned potential PET-MAD and D3 (174 atoms): 264 s on 16 vCPUs (AMD EPYC).", "r²SCAN+rVV10 potentials and edges of a bulk crystal in our DFT code (3 atoms): 5 s on 16 vCPUs (AMD EPYC).", "HSE06 band edges of a bulk crystal in our DFT code (3 atoms): 5 s on 16 vCPUs (AMD EPYC).", "r²SCAN+rVV10 relaxation of a slab in our DFT code, 3 runs (48 to 174 atoms): 49 to 1,493 s each on 16 vCPUs (AMD EPYC).", "r²SCAN+rVV10 single point of a slab in our DFT code (174 atoms): 191 s on 60 vCPUs (AMD EPYC).", "r²SCAN+rVV10 single point of a slab in our DFT code, 2 runs (48 to 126 atoms): 51 to 84 s each on 16 vCPUs (AMD EPYC)."]}